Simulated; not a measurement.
{"series": "Adsorption of Cl on metals with adsorbed O, beyond DFT", "what_changes": "the metal, with its usual cover of O", "about": "These values are gathered from the members' own records, and the series may have further members that aren't given here. A pair of members is compared in the methods that have both. The methods disagree on it if two put it in opposite orders, each by more than any stated margin, and it's otherwise too close to tell if one is within that margin. Signs are counted likewise. A percentage is null where the mean size is within the margin. Agreement between methods doesn't show that they're right.", "quantities": [{"quantity": "adsorption energy, in eV", "methods_and_checks": ["Plane-wave PAW DFT, with one adsorbate in a periodic slab's cell. A learned potential proposed the poses, r²SCAN+rVV10 relaxed the best, and the other functionals took its lowest structure, which they relaxed again on metals and left as it was elsewhere, so another form may be lower in them. Each value is for the lowest structure found in which the adsorbate stays whole, counted from the clean slab and the free adsorbate, and is negative for binding. A member that reacted in every start, or in effect in its lowest structure, is missing. Reactions weren't searched for and no barrier was calculated, so a member with no remark on a lower product may be only metastable too. Members can also differ in their cell, as each one's coverage shows, and unlike surfaces in their slab's thickness and in how fully they're ended. The methods beyond DFT are single points on r²SCAN+rVV10's structures. The RPA takes the whole slab and PBEsol's orbitals, and rSE adds renormalised single excitations. A CCSD(T)-corrected value is RPA+rSE's on the slab, or failing that r²SCAN+rVV10's, plus CCSD(T)'s difference from it on a capped cluster."], "members": [{"member": "Mo(110), with half a layer of O in threefold hollows (2×1)", "note": "0.9 per nm²; Cl bonded to the surface's Mo at 2.47 Å; in r²SCAN+rVV10 its class is unchecked against measurements; in RPA its class is unchecked against measurements", "RPA": -3.39, "r²SCAN+rVV10": -3.97, "rev-vdW-DF2": -3.83, "vdW-DF2": -3.25, "RPBE": -3.22}, {"member": "Ru(0001), with a quarter layer of O in hcp hollows (2×2)", "note": "1.0 per nm²; Cl bonded to the surface's Ru at 2.48 Å; in r²SCAN+rVV10 its class is unchecked against measurements; in RPA its class is unchecked against measurements", "RPA": -2.94, "r²SCAN+rVV10": -3.59, "rev-vdW-DF2": -3.46, "vdW-DF2": -2.84, "RPBE": -2.88}, {"member": "W(110), with half a layer of O in threefold hollows (2×1)", "note": "0.9 per nm²; Cl bonded to the surface's W at 2.47 Å; in r²SCAN+rVV10 its class is unchecked against measurements; in RPA its class is unchecked against measurements", "RPA": -3.4, "r²SCAN+rVV10": -3.96, "rev-vdW-DF2": -3.81, "vdW-DF2": -3.2, "RPBE": -3.21}], "agreement": {"margin": 0.05, "all methods": {"on_each_member's_sign": {"agree": 3, "disagree": 0}, "on_each_pair's_order": {"agree": 2, "disagree": 0, "too_close_to_tell": 1}}, "r²SCAN+rVV10 against RPA": {"on_each_member's_sign": {"agree": 3, "disagree": 0}, "on_each_pair's_order": {"agree": 2, "disagree": 0, "too_close_to_tell": 1}, "mean_difference": -0.597, "mean_absolute_difference_as_percent_of_the_mean_size": 18.4, "mean_absolute_difference_in_changes_between_members_as_percent_of_their_mean_size": 19.6}, "rev-vdW-DF2 against RPA": {"on_each_member's_sign": {"agree": 3, "disagree": 0}, "on_each_pair's_order": {"agree": 2, "disagree": 0, "too_close_to_tell": 1}, "mean_difference": -0.457, "mean_absolute_difference_as_percent_of_the_mean_size": 14.1, "mean_absolute_difference_in_changes_between_members_as_percent_of_their_mean_size": 23.9}, "vdW-DF2 against RPA": {"on_each_member's_sign": {"agree": 3, "disagree": 0}, "on_each_pair's_order": {"agree": 2, "disagree": 0, "too_close_to_tell": 1}, "mean_difference": 0.147, "mean_absolute_difference_as_percent_of_the_mean_size": 4.5, "mean_absolute_difference_in_changes_between_members_as_percent_of_their_mean_size": 21.7}, "RPBE against RPA": {"on_each_member's_sign": {"agree": 3, "disagree": 0}, "on_each_pair's_order": {"agree": 2, "disagree": 0, "too_close_to_tell": 1}, "mean_difference": 0.14, "mean_absolute_difference_as_percent_of_the_mean_size": 4.3, "mean_absolute_difference_in_changes_between_members_as_percent_of_their_mean_size": 28.3}}}]}